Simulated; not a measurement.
{"formula": "KLaSe2", "space_group": "P6_3/mmc", "property": "effective masses", "method": {"name": "r²SCAN+rVV10 without spin–orbit coupling or phonons, as the bare bands' conductivity masses, averaged over each edge's carriers at 300 K", "program": "The DFT code and BoltzTraP2 26.3.1", "known_error": "In our tests against HSE06 with spin–orbit coupling, r²SCAN's mean masses were 8% off for the electrons of 12 semiconductors and 13% off for the holes of nine, which were mostly too light."}, "notes": ["A carrier's mass is the harmonic mean over directions.", "The distance to the next band is the least at one k-point, among the states within 0.1 eV of the edge.", "Coordinates of k are in the reciprocal axes of the conventional cell.", "The remaining notes are on the crystal's structure and ground state.", "The gap in r²SCAN+rVV10 is typically 20 to 30% too narrow, by our tests."], "structure": {"cell": {"a": 4.401, "c": 15.247}, "sites": [["K", "2c", "1/3", "2/3", 0.25], ["La", "2a", 0, 0, 0], ["Se", "4f", "1/3", "2/3", 0.6072]], "relaxed_in": "r²SCAN+rVV10", "starting_structure": "a guess, made by putting other elements into a structure that a learned potential had relaxed, and scaling its cell"}, "values": {"electron_mass_mₑ": 0.7, "electron_masses_by_direction_mₑ": {"in the ab plane": 0.71, "along c": 0.68}, "electron_density_of_states_mass_mₑ": 1.6, "effective_density_of_conduction_states_at_300_K_per_cm3": 4.9e+19, "conduction_bottom_at": "M", "distance_to_the_next_conduction_band_eV": 0.24, "hole_mass_mₑ": 1.3, "hole_masses_by_direction_mₑ": {"in the ab plane": 2.1, "along c": 0.71}, "hole_density_of_states_mass_mₑ": 4.9, "effective_density_of_valence_states_at_300_K_per_cm3": 2.7e+20, "valence_top_at": "near k = (0.11, 0.11, 0)", "distance_to_the_next_valence_band_eV": 0.0}, "ground_state": {"method": "r²SCAN+rVV10", "program": "dft", "energy_above_hull_meV_per_atom": 10, "magnetic_order": "none"}, "notes_on_the_results": {"notes": ["The remaining notes are on the crystal's structure and ground state.", "The crystal lies 10 meV per atom above another structure of this formula, one built by analogy with a form of KSmSe₂, in space group R-3m."]}, "run_times": {"this_property": ["r²SCAN+rVV10 single point with band energies, 2 runs (8 atoms, 50 k-points): 9 s (bands at 1 k-point) and 14 s (bands at 28 k-points) on 4 vCPUs (Intel Xeon).", "r²SCAN+rVV10 single point with band energies, 5 runs (8 atoms, 50 k-points): from 6 s (bands at 247 k-points) to 20 s (bands at 320 k-points) on 16 vCPUs, summing to 66 s.", "BoltzTraP2, band interpolation and Boltzmann transport (8 atoms, 8 bands, 640 irreducible k-points): 24 s on 4 vCPUs (AMD EPYC).", "Together these used 21 vCPU-minutes."]}}